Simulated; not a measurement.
{"formula": "Ra3SrS4", "space_group": "Cmmm", "property": "band gap", "method": {"name": "HSE06, without phonons or spin–orbit coupling, but for the values that name the coupling", "program": "dft", "known_error": "In our tests on 150 semiconductors to which it gave 1 to 4 eV, HSE06 missed the measured gap by 0.3 eV on average, and was up to about 1 eV too narrow in ionic ones."}, "notes": ["The change that spin–orbit coupling makes to the gap is from HSE06 made self-consistent with it.", "In our tests on 16 gaps under 4 eV, HSE06 with the coupling was 0.2 eV narrower than measured on average, and it can be 1 eV narrower in an ionic crystal.", "Coordinates of k are in the reciprocal axes of the conventional cell.", "The remaining notes are on the crystal's structure and ground state.", "Nearly all the compounds of Ra from which the hull is built are copies of like elements' compounds, so a missing competing phase is likelier than usual."], "structure": {"cell": {"a": 9.138, "b": 12.9, "c": 4.559}, "sites": [["Ra", "2a", 0, 0, 0], ["Ra", "4f", 0.25, 0.25, 0.5], ["Sr", "2b", 0.5, 0, 0], ["S", "4h", 0.2636, 0, 0.5], ["S", "4i", 0, 0.2578, 0]], "relaxed_in": "r²SCAN+rVV10", "starting_structure": "a guess, made by putting other elements into another crystal's structure, with its cell estimated from like compounds, by learned potentials and a fit to DFT's volumes"}, "values": {"band_gap_eV": 3.19, "gap_type": "direct", "valence_top_at": "zone-boundary point k = (0, 1, 0.5)", "conduction_bottom_at": "zone-boundary point k = (0, 1, 0.5)", "least_direct_gap_eV": 3.19, "band_gap_with_spin_orbit_eV": 2.95, "least_direct_gap_with_spin_orbit_eV": 2.95}, "ground_state": {"method": "r²SCAN+rVV10", "program": "dft", "energy_above_hull_meV_per_atom": 33, "band_gap_eV": 2.56, "band_gap_with_spin_orbit_eV": 2.34, "magnetic_order": "none"}, "run_times": {"this_property": ["HSE06 single point with band energies (8 atoms, 45 k-points, bands at 3 k-points): 9 s on 16 vCPUs (AMD EPYC).", "HSE06 single point (8 atoms, 16 k-points): 14 s on 16 vCPUs (Intel Xeon).", "HSE06+SOC single point (8 atoms, 16 k-points): 96 s on 32 vCPUs (AMD EPYC).", "Together these used 57 vCPU-minutes."]}}